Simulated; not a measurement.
{"material": "P6₃/mmc Ti(0001) on Pmc2₁ ScAlN₂(100) [wurtzite (11-20)]", "family": "metals on semiconductors and insulators", "design": {"substrate": "ScAlN2", "film": "Ti", "fit": 1}, "method": "One abrupt interface between two stoichiometric slabs in vacuum, at 0 K, with the film strained to the substrate. Indices are on the axes of each space group's standard setting. Each crystal was relaxed beforehand in r²SCAN+rVV10 in VASP. The learned potential PET-MAD ranked its faces and endings, and with D3 chose the arrangement, and but for magnetic metals and some other magnets set the film's thinning and inner displacements and each slab's far face, which DFT holds as they are. r²SCAN+rVV10 in our DFT code (PAW, 480 eV, dipole correction) relaxed up to 6 Å on each side of the interface, and the same atoms of each slab alone, for up to three pairs of endings. The values are those of the pair with the highest work of separation less the cost of its two cuts, which is the potential's less what the bare slabs gain in DFT. Band edges are those of the unstrained bulk crystals in HSE06, plus any spin–orbit shift from r²SCAN in VASP, lined up by the atoms' potentials in each slab's middle, and followed to the interface along any field there.", "check_against_measurements": {"summary": "The barriers were compared with published measurements on 249 pairs, whatever face was measured and with a pair's two barriers related by its measured gap, and were 0.45 eV off for electrons and 0.53 for holes (root mean square), with the largest misses on wide gaps. Their differences between two substrates under one metal beat predicting none, though for electrons only narrowly without the gaps of over 5 eV, but those between two metals on one substrate didn't: they were 0.44 eV off against 0.38, though 70% of those measured at 0.2 eV or more had the right sign. The works were compared with those of 62 pairs, mostly from liquid drops on ceramics or glass and then raised by 28% (the median by which the solid metals' calculated surface energies exceed their liquids' measured surface tensions), and were 0.76 J/m² too high on average, most of all on nitrides, SiC and diamond, and their differences were worse than predicting none (1.04 against 0.54 J/m²). The dipole is unchecked. Where two metals' barriers were calculated to differ by 0.65 eV or more, the measured difference was typically a third of that, so a ranking of metals is the calculation's, and may not hold in real contacts. The 25 electron barriers that were calculated at 0.6 eV or less, with 1.5 eV or more for holes, were 0.5 eV too low on average. About a fifth of the library was added after this comparison: most of its magnets, ordered alloys and semimetals, every crystal of over 24 atoms, and those with Pr, Nd or a noble gas. Eleven electron barriers with those metals, seven of them Cr's, were then 0.77 eV off, or 0.43 without Cr on BN, which was 2.2 eV too low. Three more were stopped unfinished.", "properties": {"electron barrier": {"bar": "missed, with an error in a change of substrate of 0.63 eV, against a bar of 0.40 and 1.31 for predicting no change", "least_change_taken_as_resolved": "0.65 eV"}, "hole barrier": {"bar": "missed, with an error in a change of substrate of 0.80 eV, against a bar of 0.40 and 1.71 for predicting no change", "least_change_taken_as_resolved": "0.8 eV"}}, "failed": {"a barrier's change between two metals on one substrate": "an error of 0.44 eV, against a bar of 0.40 and 0.38 for predicting no change", "work of separation": "an error in a change of 1.04 J/m², against a bar of 0.45 and 0.54 for predicting no change"}}, "known_limit": "Against measurements of liquid metals on crystals with a gap, this method's works of separation did worse than predicting no change. They are those of ideal, clean faces, and can be many times the measured ones, above all on diamond, SiC and nitrides.", "warnings": ["Under this face, ScAlN₂'s ordered cell has planes with unlike shares of Sc and Al, where a random alloy's are alike. So its bare levels and the values belong to this ordering and ending, and needn't be the alloy's.", "ScAlN₂ is a small ordered cell, which stands for a crystal whose mixed atoms are usually disordered. Its gap and band edges may differ from a random one's by a few tenths of an eV.", "Nothing tests how far the two crystals would react in time, or whether this interface could be grown. Other faces, endings or oxygen contents can give very different values."], "caution": "Some of these results are doubtful; see the notes after them.", "substrate": {"formula": "ScAlN2", "space_group": "Pmc2_1", "lattice_lengths_A": [3.322, 5.916, 4.934], "face": "(100)", "cells_in_the_ending": 1, "outer_planes_before_relaxing": "Al₂N₂, Sc₂N₂ at 1.7 Å", "on_the_relaxed_bare_face": "each element's outermost atom lies at a depth of 0.0 Å for N, 0.3 Å for Al and 1.6 Å for Sc", "hse06_gap_eV": 4.21, "r2scan_rvv10_gap_without_spin_orbit_coupling_eV": 3.37, "spin_orbit_coupling_included": false, "bare_ionisation_energy_eV": 6.84, "bare_electron_affinity_eV": 2.63}, "film": {"formula": "Ti", "space_group": "P6_3/mmc", "lattice_lengths_A": [2.93, 2.93, 4.638], "face": "(0001)", "cells_in_the_ending": 1, "outer_planes_before_relaxing": "Ti, Ti at 2.3 Å", "note": "The lattice lengths are the unstrained crystal's, and the bare levels the strained film's.", "bare_work_function_eV": 4.72}, "fit": "4 cells of Ti(0001) on 1 of ScAlN₂(100), with [1-100] along [001], in 29.2 Å² and 68 atoms; the film is strained by +0.9% and −2.8% in the plane and +0.5% along its normal", "values": {"electron_barrier_eV": 1.24, "hole_barrier_eV": 2.97, "work_of_separation_J_per_m2": 4.01, "shortest_distance_across_A": 2.2, "interface_dipole_eV": 0.85}, "standard_errors": {"electron_barrier_eV": 0.05, "hole_barrier_eV": 0.05, "interface_dipole_eV": 0.05}, "definitions": {"electron_barrier_eV": "The substrate's conduction edge less the Fermi level.", "hole_barrier_eV": "The Fermi level less the substrate's valence edge.", "work_of_separation_J_per_m2": "The energy to part the interface into two relaxed slabs, with the film still strained.", "shortest_distance_across_A": "The shortest distance between an atom of the substrate and one of the film.", "interface_dipole_eV": "How far joining raises the film's levels against the substrate's, from where a common vacuum level puts them.", "standard_errors": "Rough allowances for tied endings, a field in a slab, charge in r²SCAN's bands or a semimetal's gap on the k-mesh. They aren't statistical, and leave out the method's own error."}, "search": ["the learned potential PET-MAD, with D3's dispersion, relaxed 32 placings of 2 pairs of endings, and has a work of separation of 4.11 J/m² for this one", "ScAlN₂ ends, before relaxing and in one cell of its face, in Al₂N₂, Sc₂N₂ at 1.7 Å", "Ti ends, before relaxing and in one cell of its face, in Ti, Ti at 2.3 Å", "ScAlN₂'s indices are on its ordered cell's axes, and its (100) is the (11-20) face of its parent wurtzite"], "other_endings": ["in the same DFT with ScAlN₂ ending in Sc₂N₂, Al₂N₂ at 1.7 Å, which ranks 1.35 J/m² behind: electron barrier 1.77 eV, hole barrier 2.44 eV, dipole +3.24 eV and work of separation 2.65 J/m², with a bare ionisation energy of 3.93 eV for ScAlN₂ and Ti–N nearest across (its joined cell's furthest atom, of Ti, moved 0.71 Å; less sure, for states deep in a bare slab's gap)"], "bonding": "shortest distance across 2.20 Å (Ti–N, the film's atom first); contacts within 1.17 times their covalent radii and 0.7 Å of both atoms' shortest: Ti–N 20.6 per nm² at 2.20–2.31 Å, Ti–Al 20.6 per nm² at 2.57–2.81 Å", "structure": {"cell_A": [[4.934, 0.0, 0.0], [0.0, 5.916, 0.0], [0.0, 0.0, 43.2]], "symbols": "Sc Sc N N Al Al N N Sc Sc N N Al Al N N Sc Sc N N Al Al N N Sc Sc N N Al Al N N Sc Sc N N Al Al N N Sc Sc N N Al Al N N Ti Ti Ti Ti Ti Ti Ti Ti Ti Ti Ti Ti Ti Ti Ti Ti Ti Ti Ti Ti", "substrate_atoms": 48, "positions_from_the_learned_potential_A": [[4.9, 4.91, 7.0], [2.43, 1.01, 7.0], [2.08, 4.94, 7.13], [4.54, 0.98, 7.13], [2.52, 3.93, 8.68], [0.05, 1.99, 8.68], [4.42, 3.79, 8.63], [1.95, 2.12, 8.63], [4.92, 4.88, 10.34], [2.45, 1.04, 10.34], [2.15, 4.83, 10.36], [4.62, 1.09, 10.36], [2.56, 3.9, 12.0], [0.09, 2.01, 12.0], [4.44, 3.78, 12.0], [1.97, 2.13, 12.0], [4.93, 4.88, 13.66], [2.46, 1.04, 13.66], [2.16, 4.83, 13.66], [4.63, 1.09, 13.66], [2.56, 3.9, 15.32], [0.09, 2.01, 15.32], [4.44, 3.78, 15.32], [1.97, 2.13, 15.32], [4.93, 4.88, 16.98], [2.46, 1.04, 16.98], [2.16, 4.83, 16.98], [4.63, 1.09, 16.98], [2.56, 3.9, 18.64], [0.09, 2.01, 18.64], [4.44, 3.78, 18.64], [1.97, 2.13, 18.64], [4.93, 4.88, 20.3], [2.46, 1.04, 20.3], [2.16, 4.83, 20.3], [4.63, 1.09, 20.3], [2.55, 3.89, 21.9], [0.08, 2.03, 21.9], [4.43, 3.81, 22.04], [1.97, 2.11, 22.03], [4.86, 4.88, 23.74], [2.39, 1.03, 23.74], [2.09, 4.86, 23.47], [4.55, 1.06, 23.47], [2.42, 4.0, 25.05], [4.88, 1.92, 25.05], [4.2, 3.67, 25.54], [1.73, 2.25, 25.54], [3.47, 2.21, 36.2], [2.7, 0.73, 34.02], [3.44, 2.21, 31.65], [2.69, 0.76, 29.34], [3.29, 2.26, 27.03], [3.47, 5.16, 36.2], [2.7, 3.69, 34.02], [3.44, 5.17, 31.65], [2.67, 3.74, 29.27], [3.6, 5.27, 27.05], [1.0, 3.69, 36.2], [0.23, 2.21, 34.02], [0.98, 3.69, 31.65], [0.2, 2.17, 29.27], [0.83, 3.66, 27.03], [1.0, 0.73, 36.2], [0.23, 5.16, 34.02], [0.98, 0.73, 31.65], [0.22, 5.16, 29.33], [1.13, 0.64, 27.04]], "relaxed_positions_A": [[4.9, 4.91, 7.0], [2.43, 1.01, 7.0], [2.08, 4.94, 7.13], [4.54, 0.98, 7.13], [2.52, 3.93, 8.68], [0.05, 1.99, 8.68], [4.42, 3.79, 8.63], [1.95, 2.12, 8.63], [4.92, 4.88, 10.34], [2.45, 1.04, 10.34], [2.15, 4.83, 10.36], [4.62, 1.09, 10.36], [2.56, 3.9, 12.0], [0.09, 2.01, 12.0], [4.44, 3.78, 12.0], [1.97, 2.13, 12.0], [4.93, 4.88, 13.66], [2.46, 1.04, 13.66], [2.16, 4.83, 13.66], [4.63, 1.09, 13.66], [2.56, 3.9, 15.32], [0.09, 2.01, 15.32], [4.44, 3.78, 15.32], [1.97, 2.13, 15.32], [4.93, 4.88, 16.98], [2.46, 1.04, 16.98], [2.16, 4.83, 16.98], [4.63, 1.09, 16.98], [2.56, 3.9, 18.64], [0.09, 2.01, 18.64], [4.44, 3.78, 18.64], [1.97, 2.13, 18.64], [4.93, 4.88, 20.3], [2.46, 1.04, 20.3], [2.16, 4.83, 20.3], [4.63, 1.09, 20.3], [2.56, 3.88, 21.91], [0.09, 2.04, 21.91], [4.45, 3.82, 22.02], [1.98, 2.1, 22.02], [4.84, 4.9, 23.77], [2.37, 1.01, 23.77], [2.1, 4.84, 23.46], [4.57, 1.07, 23.46], [2.38, 3.99, 25.06], [4.85, 1.93, 25.06], [4.19, 3.68, 25.53], [1.72, 2.24, 25.53], [3.42, 2.21, 36.23], [2.65, 0.74, 34.05], [3.4, 2.22, 31.67], [2.66, 0.74, 29.36], [3.29, 2.24, 27.07], [3.42, 5.17, 36.23], [2.65, 3.69, 34.05], [3.4, 5.18, 31.67], [2.67, 3.76, 29.28], [3.53, 5.27, 27.06], [0.96, 3.69, 36.23], [0.19, 2.21, 34.05], [0.93, 3.7, 31.67], [0.2, 2.16, 29.28], [0.82, 3.67, 27.07], [0.96, 0.74, 36.23], [0.19, 5.17, 34.05], [0.93, 0.74, 31.67], [0.2, 5.18, 29.36], [1.06, 0.65, 27.06]], "largest_force_eV_per_A": 0.042}, "notes_on_the_results": {"warnings": ["The slab of ScAlN₂ carries a field, by which its levels are put 0.36 eV lower at the interface than in its middle. The values are less sure for that."]}, "run_times": ["structure search with the learned potential PET-MAD and D3 (68 atoms): 181 s on 16 vCPUs (AMD EPYC).", "r²SCAN+rVV10 potentials and edges of a bulk crystal in our DFT code (8 atoms): 4 s on 16 vCPUs (AMD EPYC).", "HSE06 band edges of a bulk crystal in our DFT code (8 atoms): 5 s on 16 vCPUs (AMD EPYC).", "r²SCAN+rVV10 relaxation of a slab in our DFT code, 5 runs (20 to 68 atoms): 42 to 279 s each on 16 vCPUs (AMD EPYC, Intel Xeon).", "r²SCAN+rVV10 single point of a slab in our DFT code, 5 runs (20 to 68 atoms): 44 to 237 s each on 16 vCPUs (AMD EPYC, Intel Xeon)."]}